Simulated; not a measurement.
{"formula": "CaLaF5", "space_group": "C2/c", "property": "effective masses", "method": {"name": "r²SCAN without spin–orbit coupling or phonons, as the bare bands' conductivity masses, averaged over each edge's carriers at 300 K", "program": "The DFT code and BoltzTraP2 26.3.1"}, "notes": ["A carrier's mass is the harmonic mean over directions.", "The distance to the next band is the least at one k-point, among the states within 0.1 eV of the edge.", "A density-of-states mass gives the effective density of states at 300 K, and can lie under the conductivity mass where a band isn't parabolic.", "Values are capped at 50 mₑ. A heavier mass is only rough, and the interpolation's noise can make it far too light.", "Coordinates of k are in the reciprocal axes of the conventional cell.", "The remaining notes are on the crystal's structure and ground state.", "The gap of a halide in r²SCAN is typically 25 to 35% too narrow, by our tests."], "caution": "Some of these results are doubtful; see the notes after them.", "structure": {"cell": {"a": 4.362, "b": 15.895, "c": 5.716, "beta": 93.58}, "sites": [["Ca", "4e", 0, 0.1854, 0.25], ["La", "4e", 0, 0.4209, 0.25], ["F", "4e", 0, 0.8647, 0.25], ["F", "8f", -0.0005, 0.3005, -0.0089], ["F", "8f", 0.2482, 0.4507, 0.624]], "relaxed_in": "r²SCAN", "starting_structure": "a guess, made by putting other elements into a structure that a learned potential had relaxed, and scaling its cell"}, "values": {"electron_mass_mₑ": "over 50", "electron_masses_by_direction_mₑ": {"at 17° from the normal to the ab plane": "over 50", "at 17° from a": "over 50", "along b": "over 50"}, "electron_density_of_states_mass_mₑ": 41, "effective_density_of_conduction_states_at_300_K_per_cm3": 6.7e+21, "conduction_bottom_at": "zone-boundary point k = (0.5, 0.5, 0)", "distance_to_the_next_conduction_band_eV": 0.0, "hole_mass_mₑ": 4.0, "hole_masses_by_direction_mₑ": {"at 8° from [101]": 1.7, "at 8° from [10−1]": 8.0, "along b": 34}, "hole_density_of_states_mass_mₑ": 8.5, "effective_density_of_valence_states_at_300_K_per_cm3": 6.2e+20, "valence_top_at": "Γ", "distance_to_the_next_valence_band_eV": 0.0}, "ground_state": {"method": "r²SCAN", "program": "dft", "energy_above_hull_meV_per_atom": 142, "magnetic_order": "none"}, "notes_on_the_results": {"notes": ["Electrons, whose edge lies at the zone-boundary point k = (0.5, 0.5, 0): 54 mₑ at 17° from the normal to the ab plane, 85 at 17° from a and 270 along b, with a harmonic mean of 88. Their density-of-states mass, with all bands and valleys, is 41.4 mₑ. At the edge's own wavevector, the next band lies 0.07 eV higher. Among the states within 0.1 eV of the edge, that vertical distance falls to zero.", "HSE06 puts the conduction bottom at Γ, so the electrons' masses may differ from these."], "on_the_method": {"known_error": "We have no test on bands as narrow as its electrons' and holes', whose masses depend strongly on the functional, and whose real carriers often hop as small polarons."}}, "run_times": {"this_property": ["r²SCAN single point with band energies, 5 runs (14 atoms, 48 k-points): from 12 s (bands at 271 k-points) to 20 s (bands at 320 k-points) on 16 vCPUs (AMD EPYC), summing to 75 s.", "r²SCAN single point with band energies (14 atoms, 48 k-points, bands at 1 k-point): 10 s on 4 vCPUs (AMD EPYC).", "BoltzTraP2, band interpolation and Boltzmann transport (14 atoms, 21 bands, 617 irreducible k-points): 15 s on 4 vCPUs (Intel Xeon).", "Together these used 22 vCPU-minutes."]}}